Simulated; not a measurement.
{"formula": "Fr2Ga2As2O", "space_group": "C2/m", "property": "orbital make-up of the electronic states", "method": {"name": "r²SCAN+rVV10, with Löwdin's projections of the states", "program": "our DFT code", "known_error": "In our tests on 61 crystals, our DFT code and VASP agreed within 0.05 eV on a centre and 1 point on a share nine times in ten, but another choice of orbitals often changes a share by 10 to 60% of itself, and typically moves a centre by 0.1 eV, or by 0.3 for an early metal's d and 0.7 for a metal's p."}, "notes": ["Our DFT code projects the states on free atoms' orbitals, made orthogonal by Löwdin's method, and our own script averages over energy, so counts and shares are approximate.", "A shell's centre is the mean energy of the middle 80% of its filled states, over all its element's atoms, and its marks are the means around their 10% and 90% points. Its count includes its share of the bonds, so a formally empty shell has one too.", "Energies are from the valence-band top, and states are counted down to −12 eV, or −17 for Ga 4s and As 4s. A shell may have gaps between its marks, so its centre is a mean and needn't be a level. Weight in a distant band can pull a mark far out, and the centre too.", "The shares of the highest filled and the lowest empty state are means over any states that are degenerate with them. Those within 0.3 eV can differ, since a flatter band nearby can outweigh that state.", "The rest of the states lies in shells that aren't named, such as most elements' outer s, or in no orbital, as between the atoms. Most metals' empty p shells aren't projected on, so their neighbours' counts and shares take in part of that weight.", "The values leave out spin–orbit coupling.", "The remaining notes are on the crystal's structure and ground state.", "Nearly all the compounds of Fr from which the hull is built are copies of like elements' compounds, so a missing competing phase is likelier than usual.", "The gap in r²SCAN+rVV10 is typically 20 to 30% too narrow, by our tests."], "caution": "Some of these results are doubtful; see the notes after them.", "values": {"filled_shells": {"Ga 4s": {"electrons_per_atom": 0.9, "centre_eV": -6.24, "lower_mark_eV": -11.3, "upper_mark_eV": -3.0}, "Ga 4p": {"electrons_per_atom": 1.6, "centre_eV": -4.58, "lower_mark_eV": -10.6, "upper_mark_eV": -1.1}, "As 4s": {"electrons_per_atom": 1.6, "centre_eV": -9.8, "lower_mark_eV": -11.6, "upper_mark_eV": -4.7}, "As 4p": {"electrons_per_atom": 4.0, "centre_eV": -1.82, "lower_mark_eV": -5.3, "upper_mark_eV": -0.2}, "O 2p": {"electrons_per_atom": 5.1, "centre_eV": -3.4, "lower_mark_eV": -6.7, "upper_mark_eV": -1.4}}, "shares_within_0.3_eV_of_the_valence_band_top_percent": {"As 4p": 84, "Ga 4p": 5, "O 2p": 3, "the rest": 8}, "shares_within_0.3_eV_of_the_conduction_band_bottom_percent": {"Ga 4s": 40, "As 4p": 29, "Ga 4p": 10, "As 4s": 4, "the rest": 17}, "shares_of_the_highest_filled_state_percent": {"As 4p": 86, "O 2p": 2, "Ga 4p": 2, "the rest": 9}, "shares_of_the_lowest_empty_state_percent": {"Ga 4s": 42, "As 4p": 26, "Ga 4p": 9, "As 4s": 4, "the rest": 19}}, "structure": {"cell": {"a": 12.348, "b": 4.112, "c": 8.678, "beta": 121.21}, "sites": [["Fr", "4i", 0.4325, 0, 0.6654], ["Ga", "4i", 0.167, 0, 0.0504], ["As", "4i", 0.207, 0, 0.7898], ["O", "2a", 0, 0, 0]], "relaxed_in": "r²SCAN+rVV10", "starting_structure": "a guess, made by putting other elements into another crystal's structure, with its cell estimated from like compounds, by learned potentials and a fit to DFT's volumes"}, "ground_state": {"method": "r²SCAN+rVV10", "program": "our DFT code", "energy_above_hull_meV_per_atom": 0, "magnetic_order": "none"}, "notes_on_the_results": {"notes": ["What a shell has below the lowest energy that is counted, as in the 2s bands of N, O and F, is left out, so its count can be short. That limit may run through a band here, so the marks and centres of Ga 4p may depend on it."]}, "run_times": {"this_property": ["Our DFT code, r²SCAN+rVV10 single point with density of states (7 atoms, 7×7×7 k-mesh, 15×15×15 k-mesh for the density of states): 2.3 min on 16 vCPUs (Intel Xeon)."]}}